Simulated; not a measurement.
{"formula": "Fr2O", "space_group": "R-3m", "property": "effective masses", "method": {"name": "r²SCAN+rVV10 without spin–orbit coupling or phonons, as the bare bands' conductivity masses, averaged over each edge's carriers at 300 K", "program": "The DFT code and BoltzTraP2 26.3.1", "known_error": "In our tests against HSE06 with spin–orbit coupling, r²SCAN's mean masses were 8% off for the electrons of 12 semiconductors and 13% off for the holes of nine, which were mostly too light."}, "notes": ["A carrier's mass is the harmonic mean over directions.", "The distance to the next band is the least at one k-point, among the states within 0.1 eV of the edge.", "Spin–orbit coupling on its heavy atoms can change the masses markedly.", "Coordinates of k are in the reciprocal axes of the conventional cell.", "The remaining notes are on the crystal's structure and ground state.", "Nearly all the compounds of Fr from which the hull is built are copies of like elements' compounds, so a missing competing phase is likelier than usual."], "caution": "The crystal's structure or ground state is in some doubt; see the notes after the results.", "structure": {"cell": {"a": 4.163, "c": 20.731}, "sites": [["Fr", "6c", 0, 0, 0.2561], ["O", "3a", 0, 0, 0]], "relaxed_in": "r²SCAN+rVV10", "starting_structure": "a guess, made by putting other elements into another crystal's structure, with its cell estimated from like compounds, by learned potentials and a fit to DFT's volumes"}, "values": {"electron_mass_mₑ": 0.26, "electron_masses_by_direction_mₑ": {"in the ab plane": 0.24, "along c": 0.3}, "electron_density_of_states_mass_mₑ": 0.26, "effective_density_of_conduction_states_at_300_K_per_cm3": 3.3e+18, "conduction_bottom_at": "Γ", "distance_to_the_next_conduction_band_eV": 2.52, "hole_mass_mₑ": 2.6, "hole_masses_by_direction_mₑ": {"in the ab plane": 3.1, "along c": 1.9}, "hole_density_of_states_mass_mₑ": 5.6, "effective_density_of_valence_states_at_300_K_per_cm3": 3.3e+20, "valence_top_at": "zone-boundary point k = (0.5, 0, 0.5)", "distance_to_the_next_valence_band_eV": 0.1}, "ground_state": {"method": "r²SCAN+rVV10", "program": "dft", "energy_above_hull_meV_per_atom": 0, "magnetic_order": "none"}, "notes_on_the_results": {"notes": ["The remaining notes are on the crystal's structure and ground state.", "At its size, the gap in r²SCAN+rVV10 is typically 20 to 40% too narrow, by our tests, and can be under half the real one."]}, "run_times": {"this_property": ["r²SCAN+rVV10 single point with band energies, 6 runs (3 atoms, 108 k-points): from 10 s (bands at 53 k-points) to 20 s (bands at 320 k-points) on 4 vCPUs (AMD EPYC), summing to 94 s.", "BoltzTraP2, band interpolation and Boltzmann transport (3 atoms, 4 bands, 623 irreducible k-points): 33 s on 4 vCPUs (AMD EPYC).", "Together these used 8.5 vCPU-minutes."]}}